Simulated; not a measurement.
{"property": "local vibrational modes of a defect", "host": "α-Al₂O₃", "formula": "Al2O3", "defect": "an interstitial C", "symbol": "C_i", "charge": "0", "space_group_of_the_host": "R-3c", "series": ["Local modes of an interstitial atom in α-Al₂O₃", "Local modes of C_i in α-Al₂O₃, by charge", "Local modes of C_i(0) across hosts"], "method": "Every value is calculated by DFT, and not measured, in the plane-wave PAW program VASP 6.6.1, and is in the meta-GGA r²SCAN unless it's under another method's name. The cell has 80 sites, on the lattice of r²SCAN in our DFT code, with one mean-value k-point, a cutoff of 500 eV and the PAW files Al, C_GW_new and O_GW_new. Each run began with a rough one in PBEsol. The form and spin that it starts from were the lowest at this charge in HSE06, in a search of many sites, shapes and spins in our DFT code, in which this charge is stable for some Fermi levels. That leaves out states whose carrier spreads into the host's bands. Such a search misses a lower form in about 4% of cases. r²SCAN relaxed that start, and moved the light atom (C#1) by ±0.02 Å along three axes. The other force constants began as the perfect supercell's in r²SCAN, with guessed springs for new bonds. Those that a local mode needs were then calculated, by further moves along it, until at least 95% of it lay along calculated moves. That analysis is by our own code. To compare methods, the screened hybrid HSE06 and the GGAs PBEsol and RPBE were each set to relax the defect in that cell, and to move it there along the highest of those modes, up to three (only the highest of a degenerate set), allowing for a small change in their shape. All keep that one lattice. Each method's own would change its values. There is no dispersion term, spin–orbit coupling, temperature or zero-point expansion of the lattice.", "lab_check": "For modes of heavier atoms, r²SCAN passed a check against 45 measured lines in semiconductors, with none in an oxide. It found no mode for one. Its harmonic values of the rest were 2.0% off on average and 9% at worst, and its changes between defects in one host were 8% off, with the right sign in 269 of the 270 that were over 3%. HSE06 was about 2% off, and PBEsol and RPBE 3 to 4% too low. Over both H and heavier atoms, 45 isotope shifts were 4.6% off. Most of the measured lines were read in abstracts, reviews and tables, and no mode in a gap of the host's bands was among them.", "known_error": "In 95 defects in oxides, nitrides and other crystals with wide gaps, a cell of about twice this size changed local modes by 0.5% on average and 2.6% at most, but for one that relaxed otherwise. A 2×2×2 k-mesh changed those of about 120 defects by 0.2% on average and 3% at most. Harder PAW files at 950 eV changed 115 defects' modes by 0.5% on average and 7% at most. Moving every atom changed three defects' by at most 0.2%. A mode near a band's edge can count as local in one cell and not in another, and one can be missed if it's weakly localised, above all in a gap, or if it lies mostly on a displaced neighbour. Under 1,000 cm⁻¹ HSE06's values, which come from its forces, are now and then rough. ", "definitions": "A local mode here lies outside the perfect crystal's phonon bands (over 1% above their top, or in a gap and 2.5% clear of them), and has at least 30% of its kinetic energy on the light atoms and their neighbours. The defect's other atoms may have modes of their own, which are given apart, and only where they were calculated and lie over 2% above the bands. The point group is that of the atoms within about 3 Å of the defect, to 0.05 Å. Modes that it makes degenerate are given as one, at their mean, since the cell's shape and its k-points can split them, and can lower the point group too. Wavenumbers are harmonic unless they're called anharmonic, and are for each element's commonest isotope. Whether a mode shows in infrared absorption or Raman scattering isn't calculated. A light atom's force constants and own wavenumbers are with every other atom held, along its three principal axes, and aren't lines of a spectrum. Its quartiles are those of the wavenumbers among which its kinetic energy along that axis is shared once all atoms move. Inside the host's bands these are rough, since they rest mostly on the perfect crystal's force constants, and are no sharp lines. A small v is a vacancy.", "structure_in_r²SCAN": {"shape": "One C lies 0.45 Å from a 4-fold site of O, with 1 O at 1.31 Å and 2 Al at 1.91 to 1.97 Å. Of the host's other atoms, these have drawn apart: Al–O from 1.97 to 2.68 Å and Al–O from 1.86 to 2.44 Å.", "point_group": "C1", "atoms_Å": {"C#1": "0.000 0.000 0.000", "O#2": "0.234 1.082 0.699", "Al#3": "0.949 -1.210 1.129", "Al#4": "-1.515 0.370 -1.196"}, "largest_force_left_eV/Å": 0.009}, "electrons_in_r²SCAN": {"net_spin_μB": 0, "least_gap_within_one_spin_at_the_k_point_eV": 1.48, "energies_of_other_net_spins_above_it_unrelaxed_eV": {"2 μB": 0.49}}, "top_of_the_host's_phonon_bands_in_r²SCAN": "877 cm⁻¹, from the force constants of a perfect cell of 190 sites. Those lack the long-range field of the longest longitudinal optical waves, which may lie higher, or in a gap. Without that field a gap among the optical bands can also close, and a mode in it then isn't listed.", "local_modes": [{"r²SCAN_wavenumber_cm⁻¹": 1380, "degeneracy": 1, "lies": "57% above the host's phonon bands", "motion": "It mainly stretches O#2–C#1.", "shares_of_its_kinetic_energy": {"C#1": 0.55, "O#2": 0.44}, "moves_for_a_longest_of_1": {"C#1": "-0.22 -0.85 -0.48", "O#2": "0.16 0.66 0.39"}, "changes_of_bonds_with_those_moves": {"C#1–O#2": 1.78, "C#1–Al#3": -0.15, "C#1–Al#4": -0.32}, "direction_of_C#1's_move": "61° from the c axis", "isotopes_in_r²SCAN": [{"change": "¹³C in place of ¹²C at C#1", "wavenumber_cm⁻¹": 1350, "shift_cm⁻¹": -29.3}, {"change": "¹⁸O in place of ¹⁶O at O#2", "wavenumber_cm⁻¹": 1346, "shift_cm⁻¹": -34.1}], "by_method_cm⁻¹": {"r²SCAN": 1380, "HSE06": 1450, "PBEsol": 1350, "RPBE": 1338}, "methods'_range_as_%_of_their_mean": 8.1}, {"r²SCAN_wavenumber_cm⁻¹": 967, "degeneracy": 1, "lies": "10% above the host's phonon bands", "motion": "C#1 moves to and fro between Al#3 and Al#4, lengthening one distance as it shortens the other: an asymmetric stretch.", "shares_of_its_kinetic_energy": {"C#1": 0.71, "Al#3": 0.18, "Al#4": 0.06}, "moves_for_a_longest_of_1": {"C#1": "-0.57 0.54 -0.62", "Al#3": "0.16 -0.21 0.21", "Al#4": "0.15 -0.05 0.11"}, "changes_of_bonds_with_those_moves": {"C#1–Al#3": 1.33, "C#1–Al#4": -1.11}, "direction_of_C#1's_move": "52° from the c axis", "isotopes_in_r²SCAN": [{"change": "¹³C in place of ¹²C at C#1", "wavenumber_cm⁻¹": 941, "shift_cm⁻¹": -26.2}], "by_method_cm⁻¹": {"r²SCAN": 967, "HSE06": 964, "PBEsol": 949, "RPBE": 960}, "methods'_range_as_%_of_their_mean": 1.9}], "light_atoms_in_r²SCAN": [{"atom": "C#1", "neighbours_Å": {"O#2": 1.31, "Al#3": 1.908, "Al#4": 1.966}, "principal_axes": [{"axis": "-0.20 -0.88 -0.42", "force_constant_eV/Å²": 49.1, "own_wavenumber_cm⁻¹": 1055, "quartiles_cm⁻¹": [340, 1380, 1380]}, {"axis": "0.59 -0.45 0.66", "force_constant_eV/Å²": 32.6, "own_wavenumber_cm⁻¹": 860, "quartiles_cm⁻¹": [750, 970, 970]}, {"axis": "0.78 0.12 -0.62", "force_constant_eV/Å²": 13.0, "own_wavenumber_cm⁻¹": 543, "quartiles_cm⁻¹": [460, 520, 630]}]}], "bonds_by_method_Å": {"C#1–O#2": {"r²SCAN": 1.31, "HSE06": 1.296, "PBEsol": 1.316, "RPBE": 1.321}}, "host_crystal": {"primitive_cell_Å": ["-4.7596 0.0000 0.0000", "2.3798 -4.1219 0.0000", "-2.3798 1.3740 4.3321"], "supercell_matrices": {"80 sites": [[-2, -2, 0], [-2, 0, 0], [0, 0, -2]]}}, "run_times": ["r²SCAN relaxation, force constants and local modes, in VASP, in the small cell (81 atoms): 1,103 s on 16 vCPUs (AMD EPYC).", "HSE06 relaxation and displacements, in VASP, in the small cell (81 atoms): 1,191 s on 16 vCPUs (AMD EPYC).", "PBEsol relaxation and displacements, in VASP, in the small cell (81 atoms): 215 s on 16 vCPUs (AMD EPYC).", "RPBE relaxation and displacements, in VASP, in the small cell (81 atoms): 297 s on 16 vCPUs (AMD EPYC).", "r²SCAN single point at another spin, in VASP, in the small cell (81 atoms): 109 s on 16 vCPUs (AMD EPYC)."]}